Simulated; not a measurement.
{"formula": "CaBi6O4(AsO4)4", "space_group": "P-1", "property": "Bader charges", "method": {"name": "r²SCAN, with Bader's analysis of the density", "program": "our DFT code", "known_error": "In our tests on over 100 crystals, our DFT code's and VASP's mean charges of an element differed by 0.01 e in the median, and by about 0.3 e at most, in perchlorates, where our DFT code's match a calculation with all the electrons."}, "notes": ["Sites are numbered by element in the order of the structure's list, and are given only where an element's atoms differ by 0.05 e or more.", "A Bader charge is not an oxidation state: in a salt it's usually smaller, and in an alloy it also counts how the atoms share the space.", "Our own script averages the atoms' charges, and gives any maximum of the density on a bond between two like atoms of a non-metal or metalloid to those atoms.", "The values leave out spin–orbit coupling.", "The remaining notes are on the crystal's structure and ground state.", "With spin–orbit coupling a gap in r²SCAN is usually too narrow, so it needn't be nearer the real one than the gap without."], "caution": "The crystal's structure or ground state is in some doubt; see the notes after the results.", "structure": {"cell": {"a": 7.041, "b": 7.802, "c": 9.405, "alpha": 106.42, "beta": 94.59, "gamma": 112.38}, "sites": [["Ca", "1a", 0, 0, 0], ["Bi", "2i", 0.1939, 0.7103, 0.6722], ["Bi", "2i", 0.3428, 0.131, 0.5168], ["Bi", "2i", 0.4308, 0.7921, 0.0769], ["As", "2i", 0.0522, 0.2696, 0.763], ["As", "2i", 0.34, 0.3892, 0.2536], ["O", "2i", 0.0659, 0.8077, 0.4224], ["O", "2i", 0.1058, 0.2267, 0.2669], ["O", "2i", 0.1141, 0.831, 0.1335], ["O", "2i", 0.1565, 0.5185, 0.8346], ["O", "2i", 0.2396, 0.1817, 0.7572], ["O", "2i", 0.3295, 0.9084, 0.8966], ["O", "2i", 0.3401, 0.2985, 0.0675], ["O", "2i", 0.3524, 0.6192, 0.3065], ["O", "2i", 0.4504, 0.9711, 0.6335], ["O", "2i", 0.4601, 0.6123, 0.6351]], "relaxed_in": "r²SCAN", "starting_structure": "a guess, made by putting other elements into another crystal's structure, and relaxing or resizing it with learned potentials"}, "values": {"mean_charges_e": {"Ca": 1.66, "Bi": 2.03, "As": 2.81, "O": -1.25}, "charges_of_unlike_sites_e": {"Bi1": 2.01, "Bi2": 2.0, "Bi3": 2.09, "O1": -1.26, "O2": -1.28, "O3": -1.27, "O4": -1.25, "O5": -1.26, "O6": -1.22, "O7": -1.28, "O8": -1.23, "O9": -1.23, "O10": -1.26}, "mean_basin_volumes_Å3": {"Ca": 12.1, "Bi": 18.6, "As": 7.7, "O": 14.7}}, "ground_state": {"method": "r²SCAN", "program": "our DFT code", "energy_above_hull_meV_per_atom": 0, "magnetic_order": "none"}, "notes_on_the_results": {"notes": ["The remaining notes are on the crystal's structure and ground state.", "The ground state's band edges weren't searched for again with spin–orbit coupling, so its gap with that may be too wide.", "Without spin–orbit coupling, a wide gap in r²SCAN of an oxide of Bi is typically within about 10% of the measured edge of absorption."]}, "run_times": {"this_property": ["Our DFT code, r²SCAN single point with Bader charges (31 atoms, 100 k-points): 27 s on 16 vCPUs (AMD EPYC)."]}}